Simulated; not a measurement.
{"series": "Light impurities in Ti₂AlC, at Ti vacancies", "what_changes": "the guest", "about": "These values are gathered from the members' own records, and the series may have further members that aren't given here. A pair of members is compared in the methods that have both. The methods disagree on it if two put it in opposite orders, each by more than any stated margin, and it's otherwise too close to tell if one is within that margin. Signs are counted likewise. A percentage is null where the mean size is within the margin. Agreement between methods doesn't show that they're right.", "quantities": [{"quantity": "the static solution energy from the guest's element, with the removed atom going to its own pure element, in eV", "methods_and_checks": ["Calculated in VASP, in an ideal crystal, at r²SCAN's structures, which began from learned potentials' searches. The other methods are single points. We found no sound measurement for this sort of guest and host, so these values are unchecked."], "members": [{"member": "H", "note": "The guest's element is taken as H₂ gas. That vacancy isn't a plain one: when alone a host atom takes another element's site, and with the guest a host atom takes another element's site.", "r²SCAN": 3.42, "r²SCAN+rVV10": 3.49, "PBEsol": 3.38, "RPBE": 3.38}, {"member": "He", "note": "The guest's element is taken as He gas. That vacancy isn't a plain one: when alone a host atom takes another element's site, and with the guest a host atom takes another element's site.", "r²SCAN": 5.14, "r²SCAN+rVV10": 5.23, "PBEsol": 5.06, "RPBE": 4.97}, {"member": "B", "note": "The guest's element is taken as α-rhombohedral B. That vacancy isn't a plain one: when alone a host atom takes another element's site.", "r²SCAN": 4.02, "r²SCAN+rVV10": 4.05, "PBEsol": 3.84, "RPBE": 3.74}, {"member": "N", "note": "The guest's element is taken as N₂ gas. That vacancy isn't a plain one: when alone a host atom takes another element's site, and with the guest a host atom takes another element's site.", "r²SCAN": 2.91, "r²SCAN+rVV10": 2.9, "PBEsol": 2.94, "RPBE": 3.2}, {"member": "O", "note": "The guest's element is taken as O₂ gas. That vacancy isn't a plain one: when alone a host atom takes another element's site, and with the guest a host atom takes another element's site.", "r²SCAN": -0.18, "r²SCAN+rVV10": -0.18, "PBEsol": 0.0, "RPBE": 0.22}, {"member": "F", "note": "The guest's element is taken as F₂ gas. That vacancy isn't a plain one: when alone a host atom takes another element's site, and with the guest a host atom takes another element's site.", "r²SCAN": -0.58, "r²SCAN+rVV10": -0.57, "PBEsol": -0.27, "RPBE": -0.15}, {"member": "P", "note": "The guest's element is taken as P₂ gas, which is not its standard state. That vacancy isn't a plain one: when alone a host atom takes another element's site, and with the guest a host atom takes another element's site.", "r²SCAN": 0.29, "r²SCAN+rVV10": 0.09, "PBEsol": -0.06, "RPBE": 0.61}, {"member": "S", "note": "The guest's element is taken as S₂ gas, which is not its standard state. That vacancy isn't a plain one: when alone a host atom takes another element's site, and with the guest a host atom takes another element's site.", "r²SCAN": 0.48, "r²SCAN+rVV10": 0.3, "PBEsol": 0.17, "RPBE": 0.77}, {"member": "Cl", "note": "The guest's element is taken as Cl₂ gas. That vacancy isn't a plain one: when alone a host atom takes another element's site, and with the guest a host atom takes another element's site.", "r²SCAN": 1.6, "r²SCAN+rVV10": 1.48, "PBEsol": 1.5, "RPBE": 1.93}, {"member": "Ar", "note": "The guest's element is taken as Ar gas. That vacancy isn't a plain one: when alone a host atom takes another element's site, and with the guest a host atom takes another element's site.", "r²SCAN": 6.53, "r²SCAN+rVV10": 6.44, "PBEsol": 6.22, "RPBE": 6.63}, {"member": "I", "note": "The guest's element is taken as I₂ gas, which is not its standard state. In the lowest interstitial at least one of the host's atoms has left its own site, which may take a high barrier. The values assume that such an atom stays near, though it may go off altogether and leave the guest with a vacancy. That vacancy isn't a plain one: when alone a host atom takes another element's site, and with the guest a host atom takes another element's site. Its own record lists a doubt.", "r²SCAN": 2.54, "r²SCAN+rVV10": 2.29, "PBEsol": 1.99, "RPBE": 2.75}], "agreement": {"margin": 0.03, "all methods": {"on_each_member's_sign": {"agree": 9, "disagree": 2}, "on_each_pair's_order": {"agree": 54, "disagree": 1}}, "r²SCAN+rVV10 against r²SCAN": {"on_each_member's_sign": {"agree": 11, "disagree": 0}, "on_each_pair's_order": {"agree": 55, "disagree": 0}, "mean_difference": -0.0591, "mean_absolute_difference_as_percent_of_the_mean_size": 3.8, "mean_absolute_difference_in_changes_between_members_as_percent_of_their_mean_size": 5.0}, "PBEsol against r²SCAN": {"on_each_member's_sign": {"agree": 9, "disagree": 1, "too_close_to_tell": 1}, "on_each_pair's_order": {"agree": 54, "disagree": 1}, "mean_difference": -0.127, "mean_absolute_difference_as_percent_of_the_mean_size": 8.8, "mean_absolute_difference_in_changes_between_members_as_percent_of_their_mean_size": 10.7}, "RPBE against r²SCAN": {"on_each_member's_sign": {"agree": 10, "disagree": 1}, "on_each_pair's_order": {"agree": 55, "disagree": 0}, "mean_difference": 0.171, "mean_absolute_difference_as_percent_of_the_mean_size": 10.3, "mean_absolute_difference_in_changes_between_members_as_percent_of_their_mean_size": 9.9}}}, {"quantity": "the static binding energy of an interstitial guest to the vacancy, positive where they attract, in eV", "methods_and_checks": ["Calculated in VASP, in an ideal crystal, at r²SCAN's structures, which began from learned potentials' searches. The other methods are single points. We found no sound measurement for this sort of guest and host, so these values are unchecked."], "members": [{"member": "H", "note": "That vacancy isn't a plain one: when alone a host atom takes another element's site, and with the guest a host atom takes another element's site.", "r²SCAN": 0.81, "r²SCAN+rVV10": 0.82, "PBEsol": 0.67, "RPBE": 0.72}, {"member": "He", "note": "That vacancy isn't a plain one: when alone a host atom takes another element's site, and with the guest a host atom takes another element's site.", "r²SCAN": 1.85, "r²SCAN+rVV10": 1.88, "PBEsol": 1.83, "RPBE": 1.79}, {"member": "B", "note": "That vacancy isn't a plain one: when alone a host atom takes another element's site.", "r²SCAN": 0.76, "r²SCAN+rVV10": 0.8, "PBEsol": 0.95, "RPBE": 0.85}, {"member": "N", "note": "That vacancy isn't a plain one: when alone a host atom takes another element's site, and with the guest a host atom takes another element's site.", "r²SCAN": 0.17, "r²SCAN+rVV10": 0.17, "PBEsol": 0.14, "RPBE": 0.19}, {"member": "O", "note": "That vacancy isn't a plain one: when alone a host atom takes another element's site, and with the guest a host atom takes another element's site.", "r²SCAN": 0.68, "r²SCAN+rVV10": 0.68, "PBEsol": 0.61, "RPBE": 0.69}, {"member": "F", "note": "That vacancy isn't a plain one: when alone a host atom takes another element's site, and with the guest a host atom takes another element's site.", "r²SCAN": 1.91, "r²SCAN+rVV10": 1.91, "PBEsol": 1.78, "RPBE": 1.77}, {"member": "P", "note": "That vacancy isn't a plain one: when alone a host atom takes another element's site, and with the guest a host atom takes another element's site.", "r²SCAN": 2.82, "r²SCAN+rVV10": 2.92, "PBEsol": 2.9, "RPBE": 2.7}, {"member": "S", "note": "That vacancy isn't a plain one: when alone a host atom takes another element's site, and with the guest a host atom takes another element's site.", "r²SCAN": 3.42, "r²SCAN+rVV10": 3.54, "PBEsol": 3.46, "RPBE": 3.19}, {"member": "Cl", "note": "That vacancy isn't a plain one: when alone a host atom takes another element's site, and with the guest a host atom takes another element's site.", "r²SCAN": 3.65, "r²SCAN+rVV10": 3.72, "PBEsol": 3.58, "RPBE": 3.45}, {"member": "Ar", "note": "That vacancy isn't a plain one: when alone a host atom takes another element's site, and with the guest a host atom takes another element's site.", "r²SCAN": 3.82, "r²SCAN+rVV10": 3.89, "PBEsol": 3.78, "RPBE": 3.67}, {"member": "I", "note": "In the lowest interstitial at least one of the host's atoms has left its own site, which may take a high barrier. The values assume that such an atom stays near, though it may go off altogether and leave the guest with a vacancy. That vacancy isn't a plain one: when alone a host atom takes another element's site, and with the guest a host atom takes another element's site. Its own record lists a doubt.", "r²SCAN": 3.47, "r²SCAN+rVV10": 3.56, "PBEsol": 3.52, "RPBE": 3.31}], "agreement": {"margin": 0.03, "all methods": {"on_each_member's_sign": {"agree": 11, "disagree": 0}, "on_each_pair's_order": {"agree": 51, "disagree": 2, "too_close_to_tell": 2}}, "r²SCAN+rVV10 against r²SCAN": {"on_each_member's_sign": {"agree": 11, "disagree": 0}, "on_each_pair's_order": {"agree": 52, "disagree": 0, "too_close_to_tell": 3}, "mean_difference": 0.0482, "mean_absolute_difference_as_percent_of_the_mean_size": 2.3, "mean_absolute_difference_in_changes_between_members_as_percent_of_their_mean_size": 3.2}, "PBEsol against r²SCAN": {"on_each_member's_sign": {"agree": 11, "disagree": 0}, "on_each_pair's_order": {"agree": 53, "disagree": 2}, "mean_difference": -0.0127, "mean_absolute_difference_as_percent_of_the_mean_size": 3.7, "mean_absolute_difference_in_changes_between_members_as_percent_of_their_mean_size": 7.0}, "RPBE against r²SCAN": {"on_each_member's_sign": {"agree": 11, "disagree": 0}, "on_each_pair's_order": {"agree": 52, "disagree": 1, "too_close_to_tell": 2}, "mean_difference": -0.0936, "mean_absolute_difference_as_percent_of_the_mean_size": 5.4, "mean_absolute_difference_in_changes_between_members_as_percent_of_their_mean_size": 7.2}}}]}